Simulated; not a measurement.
{"formula": "Ra3SrSn2O6", "space_group": "P-3m1", "property": "orbital make-up of the electronic states", "method": {"name": "r²SCAN, with Löwdin's projections of the states", "program": "our DFT code", "known_error": "In our tests on 61 crystals, our DFT code and VASP agreed within 0.05 eV on a centre and 1 point on a share nine times in ten, but another choice of orbitals often changes a share by 10 to 60% of itself, and typically moves a centre by 0.1 eV, or by 0.3 for an early metal's d and 0.7 for a metal's p."}, "notes": ["Our DFT code projects the states on free atoms' orbitals, made orthogonal by Löwdin's method, and our own script averages over energy, so counts and shares are approximate.", "A shell's centre is the mean energy of the middle 80% of its filled states, over all its element's atoms, and its marks are the means around their 10% and 90% points. Its count includes its share of the bonds, so a formally empty shell has one too.", "What a shell has below the lowest energy that is counted, as in the 2s bands of N, O and F, is left out, so its count can be short.", "Energies are from the valence-band top, and states are counted down to −12 eV, or −17 for Sn 5s. A shell may have gaps between its marks, so its centre is a mean and needn't be a level. Weight in a distant band can pull a mark far out, and the centre too.", "The shares of the highest filled and the lowest empty state are means over any states that are degenerate with them. Those within 0.3 eV can differ, since a flatter band nearby can outweigh that state.", "The rest of the states lies in shells that aren't named, such as most elements' outer s, or in no orbital, as between the atoms. Most metals' empty p shells aren't projected on, so their neighbours' counts and shares take in part of that weight.", "The empty d shells of Ra and Sr are projected on for the shares, and not for the counts.", "The d shells of Ra and Sr are wide enough to take in part of the neighbours' states, so their weight in the filled states can be too high.", "These states are calculated without spin–orbit coupling, which would split Sn 5p.", "The remaining notes are on the crystal's structure and ground state.", "Nearly all the compounds of Ra from which the hull is built are copies of like elements' compounds, so a missing competing phase is likelier than usual.", "The gap in r²SCAN is typically 20 to 30% too narrow, by our tests."], "structure": {"cell": {"a": 6.318, "c": 7.324}, "sites": [["Ra", "1a", 0, 0, 0], ["Ra", "2d", "1/3", "2/3", 0.3727], ["Sr", "1b", 0, 0, 0.5], ["Sn", "2d", "1/3", "2/3", 0.8498], ["O", "6i", 0.177, 0.823, 0.7003]], "relaxed_in": "r²SCAN", "starting_structure": "a guess, made by putting other elements into another crystal's structure, with its cell estimated from like compounds, by learned potentials and a fit to DFT's volumes"}, "values": {"filled_shells": {"Sn 5s": {"electrons_per_atom": 1.3, "centre_eV": -4.73, "lower_mark_eV": -6.3, "upper_mark_eV": -0.4}, "Sn 5p": {"electrons_per_atom": 1.6, "centre_eV": -2.46, "lower_mark_eV": -4.8, "upper_mark_eV": -0.4}, "O 2p": {"electrons_per_atom": 5.2, "centre_eV": -2.2, "lower_mark_eV": -4.1, "upper_mark_eV": -1.2}}, "shares_within_0.3_eV_of_the_valence_band_top_percent": {"O 2p": 40, "Sn 5p": 23, "Sn 5s": 18, "Ra 6d": 12, "Sr 4d": 1, "the rest": 5}, "shares_within_0.3_eV_of_the_conduction_band_bottom_percent": {"Ra 6d": 33, "Sn 5p": 30, "O 2p": 18, "Sr 4d": 1, "Sn 5s": 1, "the rest": 18}, "shares_of_the_highest_filled_state_percent": {"O 2p": 34, "Sn 5p": 32, "Sn 5s": 19, "Ra 6d": 10, "the rest": 5}, "shares_of_the_lowest_empty_state_percent": {"Sn 5p": 34, "Ra 6d": 28, "O 2p": 15, "Sr 4d": 1, "the rest": 22}}, "ground_state": {"method": "r²SCAN", "program": "our DFT code", "energy_above_hull_meV_per_atom": 0, "magnetic_order": "none"}, "run_times": {"this_property": ["Our DFT code, r²SCAN single point with density of states, 2 runs (12 atoms, 100 k-points, 800-point k-mesh for the density of states): 21 to 30 s each on 16 vCPUs (Intel Xeon).", "Of these, the runs added for the analysis of the shells (methods run: r²SCAN) used 5.6 vCPU-minutes.", "Of these, the runs added for the analysis of the band edges (methods run: r²SCAN) used 8.0 vCPU-minutes.", "A calculation may also rest on runs that weren't added for it."]}}